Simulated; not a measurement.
{"formula": "CaPd2Bi2", "space_group": "P2_1/m", "property": "orbital make-up of the electronic states", "method": {"name": "r²SCAN, with Löwdin's projections of the states", "program": "our DFT code", "known_error": "In our tests on 61 crystals, our DFT code and VASP agreed within 0.05 eV on a centre and 1 point on a share nine times in ten, but another choice of orbitals often changes a share by 10 to 60% of itself, and typically moves a centre by 0.1 eV, or by 0.3 for an early metal's d and 0.7 for a metal's p."}, "notes": ["Our DFT code projects the states on free atoms' orbitals, made orthogonal by Löwdin's method, and our own script averages over energy, so counts and shares are approximate.", "A shell's centre is the mean energy of the middle 80% of its filled states, over all its element's atoms, and its marks are the means around their 10% and 90% points. Its count includes its share of the bonds, so a formally empty shell has one too.", "Energies are from the Fermi level, and states are counted down to −12 eV, or −17 for Bi 6s and Bi 6p. A shell may have gaps between its marks, so its centre is a mean and needn't be a level. Weight in a distant band can pull a mark far out, and the centre too.", "Densities of states are of both spins, and are converged to about 5%, except beside narrow peaks and in dips. Those at the Fermi level are averaged over about 0.1 eV, so beside a steep edge they take in its tail.", "The rest of the states lies in shells that aren't named, such as most elements' outer s, or in no orbital, as between the atoms. Most metals' empty p shells aren't projected on, so their neighbours' counts and shares take in part of that weight.", "The empty d shell of Ca is projected on for the shares, and not for the counts.", "The d shell of Ca is wide enough to take in part of the neighbours' states, so its weight at the Fermi level can be too high.", "These states are calculated without spin–orbit coupling, which would split Bi 6p."], "caution": "The crystal's structure or ground state is in some doubt; see the notes after the results.", "values": {"filled_shells": {"Pd 4d": {"electrons_per_atom": 9.4, "centre_eV": -3.1, "lower_mark_eV": -4.4, "upper_mark_eV": -1.7}, "Bi 6s": {"electrons_per_atom": 1.8, "centre_eV": -11.18, "lower_mark_eV": -12.1, "upper_mark_eV": -5.5}, "Bi 6p": {"electrons_per_atom": 3.5, "centre_eV": -3.04, "lower_mark_eV": -5.1, "upper_mark_eV": -0.6}}, "states_at_the_fermi_level_per_eV_per_atom": 0.47, "mean_states_per_eV_per_atom_in_ranges_from_the_fermi_level": {"−1.5 to 0 eV": 0.52, "−0.3 to 0 eV": 0.46, "0 to 0.3 eV": 0.45, "0 to 1.5 eV": 0.36}, "shares_at_the_fermi_level_percent": {"Bi 6p": 52, "Pd 4d": 24, "Ca 3d": 10, "Bi 6s": 4, "the rest": 9}, "states_at_the_fermi_level_per_eV_per_atom_of_its_element": {"Ca 3d": 0.24, "Pd 4d": 0.29, "Bi 6s": 0.044, "Bi 6p": 0.61}}, "structure": {"cell": {"a": 5.141, "b": 4.648, "c": 10.676, "beta": 103.3}, "sites": [["Ca", "2e", 0.3231, 0.25, 0.2201], ["Pd", "2e", 0.3183, 0.25, 0.6305], ["Pd", "2e", 0.8291, 0.25, 0.9988], ["Bi", "2e", 0.2665, 0.25, 0.8789], ["Bi", "2e", 0.763, 0.25, 0.5227]], "relaxed_in": "r²SCAN", "starting_structure": "a guess, made by putting other elements into another crystal's structure, and relaxing or resizing it with learned potentials"}, "ground_state": {"method": "r²SCAN", "program": "our DFT code", "energy_above_hull_meV_per_atom": 60, "magnetic_order": "none"}, "notes_on_the_results": {"notes": ["Within 1.5 eV of the Fermi level the density of states, per eV and atom and averaged over about 0.1 eV, is highest (0.64) at the lower end of that range. Within 1.5 eV of the Fermi level it is lowest (0.30) at +1.00 eV.", "The remaining notes are on the crystal's structure and ground state.", "The crystal's relaxation moved far from the starting structure."]}, "run_times": {"this_property": ["Our DFT code, r²SCAN single point with density of states, 2 runs (10 atoms, 224 k-points, 1,274-point k-mesh for the density of states): 44 to 54 s each on 16 vCPUs (AMD EPYC).", "Of these, the runs added for the analysis of the shells (methods run: r²SCAN) used 12 vCPU-minutes.", "Of these, the runs added for the analysis of the Fermi level (methods run: r²SCAN) used 14 vCPU-minutes.", "A calculation may also rest on runs that weren't added for it."]}}